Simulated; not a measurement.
{"series": "Diffusion of O along the Σ13 (431)[-111] symmetric tilt boundary of metals", "what_changes": "the host", "about": "These values are gathered from the members' own records, and the series may have further members that aren't given here. A pair of members is compared in the methods that have both. The methods disagree on it if two put it in opposite orders, each by more than any stated margin, and it's otherwise too close to tell if one is within that margin. Signs are counted likewise. A percentage is null where the mean size is within the margin. Agreement between methods doesn't show that they're right.", "quantities": [{"quantity": "activation energy in the easiest direction, in eV", "methods_and_checks": ["r²SCAN forms and saddles in the DFT code, from a learned potential's search, with the other methods as single points on those structures, scaled to their own lattices. They're at 0 K, with one defect in a small periodic cell. Each activation energy counts from the lowest state in its own cell, so a boundary that binds the mover can have a higher one than the crystal and still carry more. H, B, C, N and O were made to travel only as interstitials. This sort missed its lab check, of activation energies in metals. Differences between guests in one metal were off by 0.41 eV, or 148% of their measured size. Differences between metals' self-diffusion were off by 0.50 eV, or 54% of their measured size. Most guests' measurements are of the triple product, which includes segregation, and were compared with the route's top over the guest in the perfect crystal. The median of three of our higher-energy boundaries stood for a polycrystal. Each was taken in its easiest direction, though a real polycrystal needs the harder ones too."], "members": [{"member": "Cu (fcc)", "r²SCAN": 0.62, "PBEsol": 0.63, "RPBE": 0.54}, {"member": "Mo (bcc)", "r²SCAN": 0.83, "PBEsol": 0.81, "RPBE": 0.72}, {"member": "W (bcc)", "r²SCAN": 0.89, "PBEsol": 0.83, "RPBE": 0.76}], "agreement": {"margin": 0.05, "all methods": {"on_each_member's_sign": {"agree": 3, "disagree": 0}, "on_each_pair's_order": {"agree": 2, "disagree": 0, "too_close_to_tell": 1}}, "PBEsol against r²SCAN": {"on_each_member's_sign": {"agree": 3, "disagree": 0}, "on_each_pair's_order": {"agree": 2, "disagree": 0, "too_close_to_tell": 1}, "mean_difference": -0.0233, "mean_absolute_difference_as_percent_of_the_mean_size": 3.8, "mean_absolute_difference_in_changes_between_members_as_percent_of_their_mean_size": 25.9}, "RPBE against r²SCAN": {"on_each_member's_sign": {"agree": 3, "disagree": 0}, "on_each_pair's_order": {"agree": 2, "disagree": 0, "too_close_to_tell": 1}, "mean_difference": -0.107, "mean_absolute_difference_as_percent_of_the_mean_size": 13.7, "mean_absolute_difference_in_changes_between_members_as_percent_of_their_mean_size": 18.5}}}, {"quantity": "segregation energy of the lowest state, in eV (negative where it's bound)", "methods_and_checks": ["r²SCAN forms and saddles in the DFT code, from a learned potential's search, with the other methods as single points on those structures, scaled to their own lattices. They're at 0 K, with one defect in a small periodic cell. Each activation energy counts from the lowest state in its own cell, so a boundary that binds the mover can have a higher one than the crystal and still carry more. H, B, C, N and O were made to travel only as interstitials. This sort missed its lab check, of activation energies in metals. Differences between guests in one metal were off by 0.41 eV, or 148% of their measured size. Differences between metals' self-diffusion were off by 0.50 eV, or 54% of their measured size. Most guests' measurements are of the triple product, which includes segregation, and were compared with the route's top over the guest in the perfect crystal. The median of three of our higher-energy boundaries stood for a polycrystal. Each was taken in its easiest direction, though a real polycrystal needs the harder ones too."], "members": [{"member": "Cu (fcc)", "r²SCAN": -1.21, "PBEsol": -1.24, "RPBE": -1.05}, {"member": "Mo (bcc)", "note": "For O as an interstitial, in the perfect crystal: its path is nearly flat, and in r²SCAN, PBEsol and RPBE the point that the search took for its top lies under its lowest form, so the energies count from that point, and the barrier is the size of their difference.", "r²SCAN": -2.27, "PBEsol": -2.21, "RPBE": -2.06}, {"member": "W (bcc)", "r²SCAN": -3.07, "PBEsol": -2.9, "RPBE": -2.78}], "agreement": {"margin": 0.05, "all methods": {"on_each_member's_sign": {"agree": 3, "disagree": 0}, "on_each_pair's_order": {"agree": 3, "disagree": 0}}, "PBEsol against r²SCAN": {"on_each_member's_sign": {"agree": 3, "disagree": 0}, "on_each_pair's_order": {"agree": 3, "disagree": 0}, "mean_difference": 0.0667, "mean_absolute_difference_as_percent_of_the_mean_size": 4.0, "mean_absolute_difference_in_changes_between_members_as_percent_of_their_mean_size": 10.8}, "RPBE against r²SCAN": {"on_each_member's_sign": {"agree": 3, "disagree": 0}, "on_each_pair's_order": {"agree": 3, "disagree": 0}, "mean_difference": 0.22, "mean_absolute_difference_as_percent_of_the_mean_size": 10.1, "mean_absolute_difference_in_changes_between_members_as_percent_of_their_mean_size": 7.0}}}, {"quantity": "activation energy in the easiest direction less the perfect crystal's, in eV", "methods_and_checks": ["r²SCAN forms and saddles in the DFT code, from a learned potential's search, with the other methods as single points on those structures, scaled to their own lattices. They're at 0 K, with one defect in a small periodic cell. Each activation energy counts from the lowest state in its own cell, so a boundary that binds the mover can have a higher one than the crystal and still carry more. H, B, C, N and O were made to travel only as interstitials. This sort missed its lab check, of activation energies in metals. Differences between guests in one metal were off by 0.41 eV, or 148% of their measured size. Differences between metals' self-diffusion were off by 0.50 eV, or 54% of their measured size. Most guests' measurements are of the triple product, which includes segregation, and were compared with the route's top over the guest in the perfect crystal. The median of three of our higher-energy boundaries stood for a polycrystal. Each was taken in its easiest direction, though a real polycrystal needs the harder ones too."], "members": [{"member": "Cu (fcc)", "r²SCAN": 0.02, "PBEsol": 0.06, "RPBE": 0.07}, {"member": "Mo (bcc)", "note": "For O as an interstitial, in the perfect crystal: its path is nearly flat, and in r²SCAN, PBEsol and RPBE the point that the search took for its top lies under its lowest form, so the energies count from that point, and the barrier is the size of their difference.", "r²SCAN": 0.81, "PBEsol": 0.74, "RPBE": 0.62}, {"member": "W (bcc)", "r²SCAN": 0.72, "PBEsol": 0.63, "RPBE": 0.55}], "agreement": {"margin": 0.05, "all methods": {"on_each_member's_sign": {"agree": 2, "disagree": 0, "too_close_to_tell": 1}, "on_each_pair's_order": {"agree": 3, "disagree": 0}}, "PBEsol against r²SCAN": {"on_each_member's_sign": {"agree": 2, "disagree": 0, "too_close_to_tell": 1}, "on_each_pair's_order": {"agree": 3, "disagree": 0}, "mean_difference": -0.04, "mean_absolute_difference_as_percent_of_the_mean_size": 12.9, "mean_absolute_difference_in_changes_between_members_as_percent_of_their_mean_size": 16.5}, "RPBE against r²SCAN": {"on_each_member's_sign": {"agree": 2, "disagree": 0, "too_close_to_tell": 1}, "on_each_pair's_order": {"agree": 3, "disagree": 0}, "mean_difference": -0.103, "mean_absolute_difference_as_percent_of_the_mean_size": 26.5, "mean_absolute_difference_in_changes_between_members_as_percent_of_their_mean_size": 30.4}}}, {"quantity": "activation energy of that mover's dilute flux in the easiest direction less the perfect crystal's, in eV (with the segregation energy counted)", "methods_and_checks": ["r²SCAN forms and saddles in the DFT code, from a learned potential's search, with the other methods as single points on those structures, scaled to their own lattices. They're at 0 K, with one defect in a small periodic cell. Each activation energy counts from the lowest state in its own cell, so a boundary that binds the mover can have a higher one than the crystal and still carry more. H, B, C, N and O were made to travel only as interstitials. This sort missed its lab check, of activation energies in metals. Differences between guests in one metal were off by 0.41 eV, or 148% of their measured size. Differences between metals' self-diffusion were off by 0.50 eV, or 54% of their measured size. Most guests' measurements are of the triple product, which includes segregation, and were compared with the route's top over the guest in the perfect crystal. The median of three of our higher-energy boundaries stood for a polycrystal. Each was taken in its easiest direction, though a real polycrystal needs the harder ones too."], "members": [{"member": "Cu (fcc)", "r²SCAN": -1.19, "PBEsol": -1.19, "RPBE": -0.98}, {"member": "Mo (bcc)", "note": "For O as an interstitial, in the perfect crystal: its path is nearly flat, and in r²SCAN, PBEsol and RPBE the point that the search took for its top lies under its lowest form, so the energies count from that point, and the barrier is the size of their difference.", "r²SCAN": -1.47, "PBEsol": -1.48, "RPBE": -1.44}, {"member": "W (bcc)", "r²SCAN": -2.35, "PBEsol": -2.28, "RPBE": -2.23}], "agreement": {"margin": 0.05, "all methods": {"on_each_member's_sign": {"agree": 3, "disagree": 0}, "on_each_pair's_order": {"agree": 3, "disagree": 0}}, "PBEsol against r²SCAN": {"on_each_member's_sign": {"agree": 3, "disagree": 0}, "on_each_pair's_order": {"agree": 3, "disagree": 0}, "mean_difference": 0.02, "mean_absolute_difference_as_percent_of_the_mean_size": 1.6, "mean_absolute_difference_in_changes_between_members_as_percent_of_their_mean_size": 6.9}, "RPBE against r²SCAN": {"on_each_member's_sign": {"agree": 3, "disagree": 0}, "on_each_pair's_order": {"agree": 3, "disagree": 0}, "mean_difference": 0.12, "mean_absolute_difference_as_percent_of_the_mean_size": 7.2, "mean_absolute_difference_in_changes_between_members_as_percent_of_their_mean_size": 15.5}}}]}